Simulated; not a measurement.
{"material": "F-43m BeSe(110) on Ima2 Ca₂Ga₂O₅(010)", "family": "junctions of semiconductors and insulators", "design": {"substrate": "Ca2Ga2O5", "film": "BeSe", "fit": 1}, "method": "One abrupt interface between two stoichiometric slabs in vacuum, at 0 K, with the film strained to the substrate. Indices are on the axes of each space group's standard setting. Each crystal was relaxed beforehand in r²SCAN+rVV10 in VASP. The learned potential PET-MAD ranked its faces and endings, and with D3 chose the arrangement, and but for magnetic metals and some other magnets set the film's thinning and inner displacements and each slab's far face, which DFT holds as they are. r²SCAN+rVV10 in our DFT code (PAW, 480 eV, dipole correction) relaxed up to 6 Å on each side of the interface, and the same atoms of each slab alone, for up to three pairs of endings. The values are those of the pair with the highest work of separation less the cost of its two cuts, which is the potential's less what the bare slabs gain in DFT. Band edges are those of the unstrained bulk crystals in HSE06, plus any spin–orbit shift from r²SCAN in VASP, lined up by the atoms' potentials in each slab's middle, and followed to the interface along any field there.", "check_against_measurements": {"summary": "The valence offsets were compared with published measurements on 103 pairs, whatever face was measured, and the conduction offsets on 40, many of them derived from measured gaps. They were 0.91 and 0.93 eV off (root mean square). Half of the valence offsets were within 0.38 eV, but 19 missed by over 1 eV, and the worst by 3.9 eV. Sorted afterwards, those with a face that is said to be made neutral by a partly filled plane, or with a warning of a field, did no better than predicting no change, and those with a gap of over 6 eV were about 1.2 eV off. The work and the dipole are unchecked. About a fifth of the library was added after this comparison: most of its magnets, ordered alloys and semimetals, every crystal of over 24 atoms, and those with Pr, Nd or a noble gas.", "properties": {"valence offset": {"bar": "missed, with a mean error in a change of 0.92 eV, against a bar of 0.35 and 1.76 for predicting no change", "least_change_taken_as_resolved": "0.95 eV"}, "conduction offset": {"bar": "missed, with a mean error in a change of 0.70 eV, against a bar of 0.35 and 1.42 for predicting no change", "least_change_taken_as_resolved": "0.95 eV"}}}, "known_limit": "Our DFT code often warns that a k-mesh, which is shifted off Γ, lacks the crystal's symmetry. For 107 bulk crystals with that warning, the HSE06 gaps were within 0.1 eV of VASP's. Its effect on the slabs is untested.", "warnings": ["Nothing tests how far the two crystals would react in time, or whether this interface could be grown. Other faces, endings or oxygen contents can give very different values."], "caution": "Some of these results are doubtful; see the notes after them.", "substrate": {"formula": "Ca2Ga2O5", "space_group": "Ima2", "lattice_lengths_A": [14.574, 5.57, 5.346], "face": "(010)", "cells_in_the_ending": 1, "outer_planes_before_relaxing": "O₂, GaO₃ at 0.9 Å, Ca₄Ga₂ at 1.4 Å, GaO₃ at 1.8 Å (the cut goes through a plane of O₄, and leaves it partly filled, with O₂)", "on_the_relaxed_bare_face": "each element's outermost atom lies at a depth of 0.0 Å for O, 0.8 Å for Ga and 0.9 Å for Ca", "hse06_gap_eV": 4.0, "r2scan_rvv10_gap_without_spin_orbit_coupling_eV": 2.94, "spin_orbit_coupling_included": true, "bare_ionisation_energy_eV": 7.27, "bare_electron_affinity_eV": 3.26}, "film": {"formula": "BeSe", "space_group": "F-43m", "lattice_lengths_A": [5.156, 5.156, 5.156], "face": "(110)", "cells_in_the_ending": 1, "outer_planes_before_relaxing": "BeSe, BeSe at 1.8 Å", "on_the_relaxed_bare_face": "each element's outermost atom lies at a depth of 0.0 Å for Se and 0.5 Å for Be", "note": "The lattice lengths are the unstrained crystal's, and the bare levels the strained film's.", "hse06_gap_eV": 3.34, "r2scan_rvv10_gap_without_spin_orbit_coupling_eV": 3.06, "spin_orbit_coupling_included": true, "bare_ionisation_energy_eV": 6.47, "bare_electron_affinity_eV": 3.14}, "fit": "4 cells of BeSe(110) on 1 of Ca₂Ga₂O₅(010), with [001] along [001], in 77.9 Å² and 206 atoms; the film is strained by +3.7% and −0.1% in the plane and −0.9% along its normal", "values": {"valence_offset_eV": 1.87, "conduction_offset_eV": 1.2, "work_of_separation_J_per_m2": 1.71, "shortest_distance_across_A": 1.5, "interface_dipole_eV": 1.07, "alignment": "staggered (type II), with the lower conduction edge in Ca₂Ga₂O₅ and the higher valence edge in BeSe"}, "standard_errors": {}, "definitions": {"valence_offset_eV": "The film's valence edge less the substrate's.", "conduction_offset_eV": "The film's conduction edge less the substrate's.", "work_of_separation_J_per_m2": "The energy to part the interface into two relaxed slabs, with the film still strained.", "shortest_distance_across_A": "The shortest distance between an atom of the substrate and one of the film.", "interface_dipole_eV": "How far joining raises the film's levels against the substrate's, from where a common vacuum level puts them."}, "search": ["the learned potential PET-MAD, with D3's dispersion, relaxed 48 placings of 3 pairs of endings, and has a work of separation of 1.79 J/m² for this one", "Ca₂Ga₂O₅ ends, before relaxing and in one cell of its face, in O₂, GaO₃ at 0.9 Å, Ca₄Ga₂ at 1.4 Å, GaO₃ at 1.8 Å (the cut goes through a plane of O₄, and leaves it partly filled, with O₂)", "BeSe ends, before relaxing and in one cell of its face, in BeSe, BeSe at 1.8 Å"], "other_endings": ["in the same DFT with Ca₂Ga₂O₅ ending in O₂, GaO₃ at 1.0 Å, Ca₄Ga₂ at 1.4 Å, GaO₃ at 1.9 Å (the cut goes through a plane of O₄, and leaves it partly filled, with O₂), which ranks 0.21 J/m² behind: valence offset +1.81 eV, conduction offset +1.14 eV, dipole +0.91 eV and work of separation 1.54 J/m², with a bare ionisation energy of 7.38 eV for Ca₂Ga₂O₅ and Be–O nearest across (its joined cell's furthest atom, of Be, moved 1.13 Å)", "in the same DFT with Ca₂Ga₂O₅ ending in O₂, GaO₃ at 1.0 Å, Ca₄Ga₂ at 1.4 Å, GaO₃ at 1.9 Å (the cut goes through a plane of O₄, and leaves it partly filled, with O₂), which ranks 0.64 J/m² behind: valence offset +1.93 eV, conduction offset +1.26 eV, dipole +1.13 eV and work of separation 1.07 J/m², with a bare ionisation energy of 7.28 eV for Ca₂Ga₂O₅ and Be–O nearest across (its joined cell's furthest atom, of O, moved 0.80 Å)"], "bonding": "shortest distance across 1.50 Å (Be–O, the film's atom first); contacts within 1.17 times their covalent radii and 0.7 Å of both atoms' shortest: Be–O 5.1 per nm² at 1.50–1.59 Å, Se–Ga 1.3 per nm² at 2.37 Å, Se–Ca 7.7 per nm² at 2.87–3.39 Å", "structure": {"cell_A": [[5.346, 0.0, 0.0], [0.0, 14.574, 0.0], [0.0, 0.0, 50.4]], "symbols": "O O O O O Ga Ca Ca Ga Ga Ca Ca Ga O O O O O O O O O O Ga Ca Ca Ga Ga Ca Ca Ga O O O O O O O O O O Ga Ca Ca Ga Ga Ca Ca Ga O O O O O O O O O O Ga Ca Ca Ga Ga Ca Ca Ga O O O O O O O O O O Ga Ca Ca Ga Ga Ca Ca Ga O O O O O O O O O O Ga Ca Ca Ga Ga Ca Ca Ga O O O O O O O O O O Ga Ca Ca Ga Ga Ca Ca Ga O O O O O Be Se Be Se Be Se Be Se Be Se Be Se Be Se Be Se Be Se Be Se Be Se Be Se Be Se Be Se Be Se Be Se Be Se Be Se Be Se Be Se Be Se Be Se Be Se Be Se Be Se Be Se Be Se Be Se Be Se Be Se Be Se Be Se Be Se Be Se Be Se Be Se Be Se Be Se Be Se Be Se", "substrate_atoms": 126, "positions_from_the_learned_potential_A": [[1.13, 7.36, 7.03], [1.13, 14.51, 7.03], [0.63, 10.93, 7.43], [3.07, 2.04, 7.66], [3.06, 5.25, 7.65], [2.34, 10.93, 7.85], [5.34, 1.58, 7.96], [5.33, 5.7, 7.95], [2.55, 0.2, 8.14], [2.55, 7.09, 8.14], [5.32, 12.91, 8.15], [5.32, 8.95, 8.15], [2.59, 3.65, 8.39], [3.02, 12.51, 8.35], [3.02, 9.34, 8.35], [0.71, 3.65, 8.74], [1.47, 6.97, 9.66], [1.47, 0.32, 9.66], [4.1, 0.16, 9.35], [4.1, 7.12, 9.35], [3.33, 3.64, 10.13], [0.27, 9.34, 10.45], [0.26, 12.52, 10.45], [5.2, 3.64, 10.45], [2.7, 8.83, 10.66], [2.71, 13.03, 10.66], [0.07, 7.3, 10.87], [0.07, 14.56, 10.87], [2.73, 5.68, 11.05], [2.73, 1.61, 11.05], [5.19, 10.93, 11.24], [0.16, 5.22, 11.28], [0.16, 2.06, 11.27], [3.31, 10.93, 11.54], [4.08, 14.36, 12.23], [4.08, 7.5, 12.23], [1.4, 7.5, 12.29], [1.4, 14.36, 12.29], [0.63, 10.93, 12.97], [2.92, 2.05, 13.26], [2.92, 5.24, 13.26], [2.5, 10.93, 13.26], [0.02, 1.56, 13.5], [0.02, 5.73, 13.5], [2.75, 0.0, 13.65], [2.75, 7.29, 13.65], [0.02, 13.01, 13.8], [0.02, 8.85, 13.8], [2.5, 3.64, 14.04], [2.92, 12.52, 14.05], [2.92, 9.34, 14.05], [0.63, 3.64, 14.34], [1.4, 7.07, 15.02], [1.4, 0.21, 15.02], [4.08, 0.21, 15.07], [4.08, 7.07, 15.07], [3.3, 3.64, 15.75], [0.25, 9.34, 16.04], [0.25, 12.52, 16.04], [5.18, 3.64, 16.05], [2.69, 8.85, 16.29], [2.69, 13.01, 16.29], [0.08, 7.29, 16.44], [0.08, 0.0, 16.44], [2.69, 5.73, 16.59], [2.69, 1.56, 16.59], [5.18, 10.93, 16.83], [0.25, 5.24, 16.83], [0.25, 2.05, 16.83], [3.3, 10.93, 17.12], [4.08, 14.36, 17.8], [4.08, 7.5, 17.8], [1.4, 7.5, 17.86], [1.4, 14.36, 17.86], [0.63, 10.93, 18.54], [2.92, 2.05, 18.83], [2.92, 5.24, 18.83], [2.5, 10.93, 18.83], [0.02, 1.56, 19.07], [0.02, 5.73, 19.07], [2.75, 0.0, 19.22], [2.75, 7.29, 19.22], [0.02, 13.01, 19.37], [0.02, 8.85, 19.37], [2.5, 3.64, 19.61], [2.92, 12.52, 19.62], [2.92, 9.34, 19.62], [0.63, 3.64, 19.91], [1.36, 7.11, 20.54], [1.37, 0.17, 20.54], [4.04, 0.18, 20.73], [4.04, 7.1, 20.74], [3.34, 3.63, 21.28], [0.2, 9.36, 21.64], [0.2, 12.49, 21.61], [5.2, 3.65, 21.64], [2.74, 8.91, 21.85], [2.74, 12.95, 21.83], [0.1, 7.31, 22.06], [0.1, 14.51, 22.03], [2.61, 5.67, 21.95], [2.64, 1.6, 22.0], [5.19, 10.94, 22.49], [0.3, 5.27, 22.37], [0.28, 2.02, 22.32], [3.32, 10.95, 22.92], [4.28, 14.13, 23.61], [4.31, 7.69, 23.66], [1.58, 7.53, 23.29], [1.56, 14.34, 23.27], [0.66, 10.98, 24.15], [3.21, 2.01, 24.2], [3.23, 5.15, 24.08], [2.49, 10.99, 24.57], [0.1, 1.73, 24.6], [0.1, 5.48, 24.75], [2.81, 0.14, 24.6], [2.85, 6.99, 24.55], [0.27, 13.06, 25.18], [0.35, 8.82, 25.16], [2.74, 3.61, 25.02], [2.58, 12.63, 25.46], [2.54, 9.43, 25.52], [0.97, 3.58, 25.12], [1.73, 6.63, 25.94], [1.54, 0.51, 25.92], [0.48, 3.81, 42.84], [1.5, 1.99, 43.37], [2.78, 1.99, 41.54], [4.11, 3.81, 41.5], [0.12, 3.81, 39.68], [1.45, 1.99, 39.69], [2.78, 1.99, 37.9], [4.11, 3.82, 37.9], [0.11, 3.81, 36.09], [1.44, 1.99, 36.09], [2.78, 1.99, 34.28], [4.11, 3.82, 34.28], [0.11, 3.81, 32.48], [1.44, 1.99, 32.48], [2.76, 2.0, 30.66], [4.09, 3.81, 30.65], [5.33, 3.86, 28.76], [1.32, 1.99, 28.88], [2.18, 1.01, 27.17], [3.8, 4.09, 27.1], [0.48, 7.45, 42.84], [1.5, 5.63, 43.37], [2.78, 5.63, 41.54], [4.11, 7.46, 41.5], [0.12, 7.46, 39.68], [1.45, 5.64, 39.69], [2.78, 5.63, 37.9], [4.11, 7.46, 37.9], [0.11, 7.46, 36.09], [1.44, 5.64, 36.09], [2.78, 5.63, 34.28], [4.11, 7.46, 34.28], [0.11, 7.46, 32.48], [1.44, 5.64, 32.48], [2.77, 5.63, 30.68], [4.1, 7.47, 30.73], [0.17, 7.52, 28.99], [1.34, 5.67, 28.96], [2.53, 6.06, 27.14], [4.21, 7.51, 27.24], [0.48, 11.1, 42.84], [1.5, 9.28, 43.37], [2.78, 9.28, 41.54], [4.11, 11.1, 41.5], [0.12, 11.1, 39.68], [1.45, 9.28, 39.69], [2.78, 9.28, 37.9], [4.11, 11.1, 37.9], [0.11, 11.1, 36.09], [1.44, 9.28, 36.09], [2.78, 9.28, 34.28], [4.11, 11.1, 34.28], [0.11, 11.1, 32.48], [1.44, 9.28, 32.48], [2.81, 9.29, 30.69], [4.14, 11.1, 30.71], [0.26, 11.09, 29.0], [1.55, 9.3, 28.86], [3.05, 9.36, 26.99], [4.45, 11.08, 27.18], [0.48, 0.17, 42.84], [1.5, 12.92, 43.37], [2.78, 12.92, 41.54], [4.11, 0.17, 41.5], [0.12, 0.17, 39.68], [1.45, 12.92, 39.69], [2.78, 12.92, 37.9], [4.11, 0.17, 37.9], [0.11, 0.17, 36.09], [1.44, 12.92, 36.09], [2.78, 12.92, 34.28], [4.11, 0.17, 34.28], [0.11, 0.17, 32.48], [1.44, 12.92, 32.48], [2.8, 12.91, 30.68], [4.09, 0.16, 30.71], [0.12, 0.12, 28.99], [1.53, 12.91, 28.84], [3.04, 12.74, 26.97], [4.15, 0.14, 27.18]], "relaxed_positions_A": [[1.13, 7.36, 7.03], [1.13, 14.51, 7.03], [0.63, 10.93, 7.43], [3.07, 2.04, 7.66], [3.06, 5.25, 7.65], [2.34, 10.93, 7.85], [5.34, 1.58, 7.96], [5.33, 5.7, 7.95], [2.55, 0.2, 8.14], [2.55, 7.09, 8.14], [5.32, 12.91, 8.15], [5.32, 8.95, 8.15], [2.59, 3.65, 8.39], [3.02, 12.51, 8.35], [3.02, 9.34, 8.35], [0.71, 3.65, 8.74], [1.47, 6.97, 9.66], [1.47, 0.32, 9.66], [4.1, 0.16, 9.35], [4.1, 7.12, 9.35], [3.33, 3.64, 10.13], [0.27, 9.34, 10.45], [0.26, 12.52, 10.45], [5.2, 3.64, 10.45], [2.7, 8.83, 10.66], [2.71, 13.03, 10.66], [0.07, 7.3, 10.87], [0.07, 14.56, 10.87], [2.73, 5.68, 11.05], [2.73, 1.61, 11.05], [5.19, 10.93, 11.24], [0.16, 5.22, 11.28], [0.16, 2.06, 11.27], [3.31, 10.93, 11.54], [4.08, 14.36, 12.23], [4.08, 7.5, 12.23], [1.4, 7.5, 12.29], [1.4, 14.36, 12.29], [0.63, 10.93, 12.97], [2.92, 2.05, 13.26], [2.92, 5.24, 13.26], [2.5, 10.93, 13.26], [0.02, 1.56, 13.5], [0.02, 5.73, 13.5], [2.75, 0.0, 13.65], [2.75, 7.29, 13.65], [0.02, 13.01, 13.8], [0.02, 8.85, 13.8], [2.5, 3.64, 14.04], [2.92, 12.52, 14.05], [2.92, 9.34, 14.05], [0.63, 3.64, 14.34], [1.4, 7.07, 15.02], [1.4, 0.21, 15.02], [4.08, 0.21, 15.07], [4.08, 7.07, 15.07], [3.3, 3.64, 15.75], [0.25, 9.34, 16.04], [0.25, 12.52, 16.04], [5.18, 3.64, 16.05], [2.69, 8.85, 16.29], [2.69, 13.01, 16.29], [0.08, 7.29, 16.44], [0.08, 0.0, 16.44], [2.69, 5.73, 16.59], [2.69, 1.56, 16.59], [5.18, 10.93, 16.83], [0.25, 5.24, 16.83], [0.25, 2.05, 16.83], [3.3, 10.93, 17.12], [4.08, 14.36, 17.8], [4.08, 7.5, 17.8], [1.4, 7.5, 17.86], [1.4, 14.36, 17.86], [0.63, 10.93, 18.54], [2.92, 2.05, 18.83], [2.92, 5.24, 18.83], [2.5, 10.93, 18.83], [0.02, 1.56, 19.07], [0.02, 5.73, 19.07], [2.75, 0.0, 19.22], [2.75, 7.29, 19.22], [0.02, 13.01, 19.37], [0.02, 8.85, 19.37], [2.5, 3.64, 19.61], [2.92, 12.52, 19.62], [2.92, 9.34, 19.62], [0.63, 3.64, 19.91], [1.35, 7.11, 20.52], [1.36, 0.18, 20.52], [4.03, 0.18, 20.72], [4.03, 7.11, 20.72], [3.34, 3.63, 21.28], [0.19, 9.37, 21.62], [0.21, 12.49, 21.59], [5.19, 3.66, 21.65], [2.76, 8.92, 21.86], [2.74, 12.95, 21.84], [0.1, 7.31, 22.05], [0.09, 14.52, 22.02], [2.61, 5.67, 21.95], [2.63, 1.59, 22.0], [5.2, 10.94, 22.48], [0.3, 5.28, 22.35], [0.27, 2.01, 22.31], [3.33, 10.95, 22.91], [4.27, 14.13, 23.58], [4.3, 7.71, 23.62], [1.58, 7.54, 23.27], [1.56, 14.35, 23.25], [0.68, 10.98, 24.13], [3.21, 2.01, 24.18], [3.23, 5.18, 24.06], [2.51, 10.99, 24.58], [0.09, 1.73, 24.61], [0.09, 5.49, 24.75], [2.81, 0.14, 24.6], [2.84, 7.02, 24.55], [0.27, 13.06, 25.16], [0.35, 8.82, 25.13], [2.75, 3.62, 25.0], [2.57, 12.64, 25.44], [2.53, 9.41, 25.5], [0.98, 3.6, 25.01], [1.71, 6.64, 25.93], [1.52, 0.51, 25.9], [0.5, 3.8, 42.84], [1.52, 1.98, 43.38], [2.79, 1.98, 41.55], [4.12, 3.8, 41.5], [0.13, 3.81, 39.68], [1.47, 1.98, 39.7], [2.8, 1.98, 37.9], [4.13, 3.81, 37.9], [0.13, 3.81, 36.1], [1.46, 1.99, 36.1], [2.8, 1.98, 34.29], [4.13, 3.81, 34.29], [0.13, 3.81, 32.48], [1.46, 1.99, 32.48], [2.77, 1.99, 30.66], [4.1, 3.8, 30.65], [5.35, 3.84, 28.78], [1.33, 1.98, 28.88], [2.18, 0.99, 27.16], [3.82, 4.07, 27.07], [0.5, 7.45, 42.84], [1.52, 5.62, 43.38], [2.79, 5.63, 41.55], [4.12, 7.45, 41.5], [0.13, 7.45, 39.68], [1.47, 5.63, 39.7], [2.8, 5.63, 37.9], [4.13, 7.45, 37.9], [0.13, 7.45, 36.1], [1.46, 5.63, 36.1], [2.8, 5.63, 34.29], [4.13, 7.45, 34.29], [0.13, 7.45, 32.48], [1.46, 5.63, 32.48], [2.78, 5.63, 30.68], [4.12, 7.46, 30.72], [0.17, 7.51, 28.98], [1.35, 5.65, 28.95], [2.51, 6.06, 27.12], [4.22, 7.5, 27.21], [0.5, 11.09, 42.84], [1.52, 9.27, 43.38], [2.79, 9.27, 41.55], [4.12, 11.09, 41.5], [0.13, 11.09, 39.68], [1.47, 9.27, 39.7], [2.8, 9.27, 37.9], [4.13, 11.09, 37.9], [0.13, 11.09, 36.1], [1.46, 9.27, 36.1], [2.8, 9.27, 34.29], [4.13, 11.09, 34.29], [0.13, 11.09, 32.48], [1.46, 9.27, 32.48], [2.83, 9.28, 30.69], [4.16, 11.1, 30.7], [0.26, 11.08, 28.98], [1.56, 9.28, 28.85], [3.04, 9.34, 26.98], [4.46, 11.07, 27.15], [0.5, 0.16, 42.84], [1.52, 12.91, 43.38], [2.79, 12.91, 41.55], [4.12, 0.16, 41.5], [0.13, 0.16, 39.68], [1.47, 12.91, 39.7], [2.8, 12.91, 37.9], [4.13, 0.16, 37.9], [0.13, 0.16, 36.1], [1.46, 12.92, 36.1], [2.8, 12.91, 34.29], [4.13, 0.16, 34.29], [0.13, 0.16, 32.48], [1.46, 12.92, 32.48], [2.82, 12.9, 30.68], [4.1, 0.15, 30.71], [0.12, 0.12, 28.98], [1.54, 12.9, 28.83], [3.04, 12.74, 26.96], [4.15, 0.14, 27.16]], "largest_force_eV_per_A": 0.049}, "notes_on_the_results": {"warnings": ["Ca₂Ga₂O₅'s bare levels, and so the dipole, are those of its partly filled plane, and may be far from a real surface's. So may the line-up, where the crystals hardly bond."]}, "run_times": ["structure search with the learned potential PET-MAD and D3 (206 atoms): 657 s on 16 vCPUs (AMD EPYC).", "r²SCAN+rVV10 potentials and edges of a bulk crystal in our DFT code, 2 runs (2 to 18 atoms): 5 to 12 s each on 16 vCPUs (AMD EPYC, Intel Xeon).", "HSE06 band edges of a bulk crystal in our DFT code (18 atoms): 12 s on 60 vCPUs (AMD EPYC).", "HSE06 band edges of a bulk crystal in our DFT code (2 atoms): 9 s on 16 vCPUs (AMD EPYC).", "r²SCAN+rVV10 relaxation of a slab in our DFT code, 7 runs (80 to 206 atoms): 98 to 2,279 s each on 16 vCPUs (AMD EPYC, Intel Xeon).", "r²SCAN+rVV10 single point of a slab in our DFT code, 7 runs (80 to 206 atoms): 66 to 426 s each on 16 vCPUs (AMD EPYC, Intel Xeon)."]}